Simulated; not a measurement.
{"property": "nucleation of a metal on a surface: a small cluster, flat against heaped", "metal": "Rh", "atoms": 6, "substrate": "Ta(110)", "series": ["Rh clusters on Ta(110), by the number of atoms", "Clusters of 6 atoms on Ta(110), by the metal", "Clusters of 6 Rh atoms, by the substrate"], "slab": "The slab was cut from the bulk crystal, and its lowest 48 atoms are held. Its cell has 96 atoms.", "method": "Plane-wave PAW DFT, with a dipole correction, a 3×3 k-mesh and 0.15 eV of Gaussian smearing, from which the energies are extrapolated to none. r²SCAN+rVV10 (cutoff 450 eV) chose the structures. RPBE (420 eV) and PBEsol (420 eV) relaxed those again wherever they give a value, with no wider search. Each of these has its own lattice constant. In the DFT code each final energy had a search for lower electronic states with collinear spins, which doesn't try every magnetic order. There is no spin–orbit, zero-point or thermal term, and no vibrations were calculated. The free atom is in each method's lowest state, which needn't be the real atom's.", "search": "The learned potentials PET-MAD-S v1.6.0 and PET-OMat-S v1.0.0 (with D3) relaxed 216 random, grown and altered starts, and any that split or came within 4.3 Å of its periodic image was dropped. r²SCAN+rVV10 at 450 eV on a 2×2 k-mesh shifted off Γ began to relax 13 of their low structures, and went on with 5, of which 2 had the full settings. A potential also chose some of the relaxations' steps, but every structure here ends on DFT's own forces (at most 0.06 eV/Å, or 0.08 in the other relaxed methods).", "definitions": "A cluster is heaped if an atom sits on top of others, or stands over 1.2 Å above one and clearly further from the slab, so an upright one counts. Any other is called flat, and can be tilted, puckered or even three-dimensional. Either may be a saddle. One under which a bond of the slab has parted counts apart, as reacted. Reactions, alloying and defects weren't searched for. But for their difference, the energies are of the lower of flat and heaped, and a positive binding is a gain.", "known_errors": "This method missed our own marks against measurements. In r²SCAN+rVV10, dimers' binding on metals had a median error of 47% (0.09 eV; always guessing the measured median gives 34%), too strong in 6 of 14, with the right sign in 10 of 11 changes over 0.1 eV. Lone atoms' binding, nearly all on metals, had a median error of 26% (0.53 eV; always guessing the measured median gives 15%), too strong in 21 of 26, with the right sign in 48 of 62 changes over 0.1 eV. Whether the flat cluster of six is the lower gave the observed wetting in 50 of 59 pairs, and wrongly said 'wets' in 9 and 'does not wet' in 0, while guessing that metals alone are wetted gets 50. No nitride, silica or passivated face was among these. A search of twice the effort from another seed, on 25 random pairs of this sort, ended over 0.1 eV lower for 8 of 129 structures and as much higher for 1 (by at most 1.2 eV, or 11% of that one's binding against free atoms). It found 6 forms that the first hadn't, and missed 3. With a denser mesh (and a metal one layer thicker) or a wider sheet, the binding per atom of 12 clusters of four against free atoms moved by at most 0.09 eV (2%). Heaped less flat moved by at most 0.11 eV (10% of its mean size), but for one case whose new search missed the lowest heap, by 2.0 eV.", "energies_eV": {"heaped less flat, for the whole cluster (positive if flat is lower)": {"r²SCAN+rVV10": 3.45, "RPBE": 3.3, "PBEsol": 3.15}, "binding per atom, against lone adatoms": {"r²SCAN+rVV10": -0.05, "RPBE": -0.09, "PBEsol": 0.0}, "binding of the last atom, against a lone adatom": {"r²SCAN+rVV10": -0.04, "RPBE": -0.09, "PBEsol": 0.02}, "energy per atom over the bulk metal": {"r²SCAN+rVV10": -0.92, "RPBE": -1.08, "PBEsol": -0.74}, "binding per atom, against free atoms": {"r²SCAN+rVV10": 6.7, "RPBE": 6.06, "PBEsol": 7.41}, "binding against two clusters, of 4 and 2 atoms": {"r²SCAN+rVV10": 0.07, "RPBE": 0.01, "PBEsol": 0.13}, "binding against two clusters, of 3 and 3 atoms": {"r²SCAN+rVV10": 0.06, "RPBE": 0.01, "PBEsol": 0.12}}, "agreement_on_the_sign": {"heaped less flat, for the whole cluster (positive if flat is lower)": "all 3 methods agree", "binding per atom, against lone adatoms": "too close to tell, as a value is within 0.04 eV of zero"}, "structures_in_r²SCAN+rVV10": {"surface_cell_ang": [[11.41, -8.07], [7.61, 10.76]], "flat": {"shape": "a line", "raised_atoms": 0, "distances_between_neighbours_ang": [2.86, 2.86, 2.88, 2.91, 2.91], "each_atom's_nearest_in_the_slab_ang": ["Ta 2.46, Ta 2.47", "Ta 2.47, Ta 2.47", "Ta 2.47, Ta 2.47", "Ta 2.47, Ta 2.47", "Ta 2.47, Ta 2.47", "Ta 2.46, Ta 2.47"], "heights_over_the_clean_slab's_highest_atom_but_H_ang": [1.82, 1.85, 1.85, 1.85, 1.85, 1.82], "largest_move_of_a_slab_atom_but_H_ang": 0.11, "bader_charge_e": -5.06, "atoms'_Hirshfeld_moments_muB": [0.0, 0.0, 0.0, 0.0, 0.0, 0.0], "moment_of_the_cell_muB": 0.0, "work_function_eV": 4.48, "binding_within_the_cluster_lifted_off_and_frozen_eV": 6.56, "binding_of_that_frozen_cluster_to_the_slab_eV": 33.66, "distance_to_its_periodic_image_ang": 5.3, "atoms_from_its_middle_ang": ["Rh 7.21 0.00 -0.02", "Rh 4.30 -0.01 0.01", "Rh 1.44 -0.01 0.01", "Rh -1.44 0.01 0.01", "Rh -4.30 0.01 0.01", "Rh -7.21 0.00 -0.02"], "nearest_slab_atoms_ang": ["Ta 8.10 1.40 -1.83", "Ta -8.10 -1.40 -1.83", "Ta -3.31 1.37 -1.79", "Ta 3.31 -1.37 -1.80", "Ta -0.45 1.37 -1.79", "Ta 5.27 1.36 -1.80", "Ta 0.44 -1.37 -1.79", "Ta -5.28 -1.36 -1.80", "Ta 2.41 1.38 -1.79", "Ta -2.42 -1.37 -1.79", "Ta -6.18 1.37 -1.81", "Ta 6.18 -1.37 -1.81", "Ta 9.03 -1.32 -1.74", "Ta -9.04 1.32 -1.75"]}, "heaped": {"shape": "three-dimensional", "raised_atoms": 1, "distances_between_neighbours_ang": [2.53, 2.53, 2.66, 2.7, 2.76, 2.77, 2.8, 2.82, 2.91], "each_atom's_nearest_in_the_slab_ang": ["Ta 2.45, Ta 2.51", "Ta 2.52, Ta 2.53, Ta 2.86", "Ta 2.50, Ta 2.50, Ta 2.71", "Ta 2.46, Ta 2.50, Ta 2.79", "Ta 3.47", "Ta 2.46, Ta 2.49, Ta 2.75"], "heights_over_the_clean_slab's_highest_atom_but_H_ang": [1.81, 1.94, 1.85, 1.78, 3.55, 1.83], "largest_move_of_a_slab_atom_but_H_ang": 0.16, "bader_charge_e": -3.98, "atoms'_Hirshfeld_moments_muB": [0.0, 0.0, 0.0, 0.0, 0.0, 0.0], "moment_of_the_cell_muB": 0.0, "work_function_eV": 4.57, "binding_within_the_cluster_lifted_off_and_frozen_eV": 12.79, "binding_of_that_frozen_cluster_to_the_slab_eV": 23.98, "distance_to_its_periodic_image_ang": 7.6, "atoms_from_its_middle_ang": ["Rh 0.61 2.14 -0.31", "Rh 1.29 -0.54 -0.19", "Rh -2.18 1.86 -0.28", "Rh -1.45 -0.86 -0.35", "Rh -0.50 0.68 1.42", "Rh 2.23 -3.29 -0.30"], "nearest_slab_atoms_ang": ["Ta 1.48 3.50 -2.17", "Ta 3.35 -1.98 -2.05", "Ta -2.51 -2.13 -2.17", "Ta 1.39 -4.77 -2.11", "Ta -3.42 0.63 -2.05", "Ta -0.49 0.70 -2.05", "Ta -1.44 3.46 -2.06", "Ta 2.41 0.74 -2.04", "Ta 0.43 -2.09 -2.00", "Ta 4.23 -4.66 -2.00", "Ta -4.29 3.34 -1.98"]}}, "lone_adatom": {"binding_against_the_free_atom_eV": {"r²SCAN+rVV10": 6.76, "RPBE": 6.16, "PBEsol": 7.41}, "in_r²SCAN+rVV10": {"each_atom's_nearest_in_the_slab_ang": ["Ta 2.45, Ta 2.45"], "heights_over_the_clean_slab's_highest_atom_but_H_ang": [1.76], "largest_move_of_a_slab_atom_but_H_ang": 0.08, "bader_charge_e": -0.99, "atoms'_Hirshfeld_moments_muB": [0.0], "moment_of_the_cell_muB": 0.0, "work_function_eV": 4.84}}, "free_atom's_unpaired_electrons": {"r²SCAN+rVV10": 3.0, "RPBE": 3.0, "PBEsol": 3.0}, "bulk_metal_cohesive_energy_eV": {"r²SCAN+rVV10": 5.79, "RPBE": 4.99, "PBEsol": 6.68}, "clean_slab_in_r²SCAN+rVV10": {"work_function_eV": 4.99}, "other_runs": "Those of the lone adatom, the clean slab and the other references are in this pair's record of two atoms, and each smaller cluster's in its own.", "run_times": ["search for a cluster's structures on the learned potential PET-MAD-S v1.6.0 (102 atoms): 748 s on 8 vCPUs (AMD EPYC).", "search for a cluster's structures on the learned potential PET-OMat-S v1.0.0 (102 atoms): 250 s on 8 vCPUs (Intel Xeon).", "r²SCAN+rVV10 points of a first look at a cluster (first steps chosen on PET-MAD-S v1.6.0, corrected to them), in the DFT code, 5 runs (102 atoms): 356 to 502 s each on 32 vCPUs (AMD EPYC).", "r²SCAN+rVV10 points of a first look at a cluster (first steps chosen on PET-OMat-S v1.0.0, corrected to them), in the DFT code, 5 runs (102 atoms): 335 to 414 s each on 32 vCPUs (AMD EPYC).", "r²SCAN+rVV10 points of a first look at a cluster (first steps chosen on PET-MAD-S v1.6.0, corrected to them), in the DFT code (102 atoms): 672 s on 16 vCPUs (AMD EPYC).", "r²SCAN+rVV10 points of a first look at a cluster (first steps chosen on PET-OMat-S v1.0.0, corrected to them), in the DFT code, 2 runs (102 atoms): 763 to 815 s each on 16 vCPUs (AMD EPYC).", "r²SCAN+rVV10 points that relax a cluster (first steps chosen on PET-MAD-S v1.6.0, corrected to them), in the DFT code, 3 runs (102 atoms): 447 to 768 s each on 8 vCPUs (AMD EPYC).", "r²SCAN+rVV10 points that relax a cluster (first steps chosen on PET-OMat-S v1.0.0, corrected to them), in the DFT code (102 atoms): 208 s on 8 vCPUs (AMD EPYC).", "r²SCAN+rVV10 points that relax a cluster (first steps chosen on PET-OMat-S v1.0.0, corrected to them), in the DFT code (102 atoms): 602 s on 16 vCPUs (AMD EPYC).", "r²SCAN+rVV10 points that relax a cluster, with the search for lower states (first steps chosen on PET-MAD-S v1.6.0, corrected to them), in the DFT code (102 atoms): 957 s on 32 vCPUs (AMD EPYC).", "r²SCAN+rVV10 points that relax a cluster, with the search for lower states (first steps chosen on PET-OMat-S v1.0.0, corrected to them), in the DFT code (102 atoms): 1,140 s on 32 vCPUs (AMD EPYC).", "RPBE points that relax a cluster, with the search for lower states (first steps chosen on PET-MAD-S v1.6.0, corrected to them), in the DFT code (102 atoms): 557 s on 32 vCPUs (AMD EPYC).", "PBEsol points that relax a cluster, with the search for lower states (first steps chosen on PET-MAD-S v1.6.0, corrected to them), in the DFT code (102 atoms): 298 s on 32 vCPUs (AMD EPYC).", "r²SCAN+rVV10 single points of a cluster lifted off its slab, with the search for lower states, in the DFT code, 2 runs (6 atoms): 669 to 1,847 s each on 8 vCPUs (AMD EPYC).", "RPBE points that relax a cluster, with the search for lower states (first steps chosen on PET-OMat-S v1.0.0, corrected to them), in the DFT code (102 atoms): 553 s on 32 vCPUs (AMD EPYC).", "PBEsol points that relax a cluster, with the search for lower states (first steps chosen on PET-OMat-S v1.0.0, corrected to them), in the DFT code (102 atoms): 404 s on 32 vCPUs (AMD EPYC)."]}